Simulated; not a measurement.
{"formula": "Y3SnS2", "space_group": "Immm", "property": "plasma frequency and Fermi velocity", "method": {"name": "r²SCAN", "program": "The DFT code and BoltzTraP2 26.3.1", "known_error": "In our tests on 28 metals, its plasma frequencies missed the measured ones by 13% in the median and were mostly too high, most of all in the magnets Fe and FeSn, at 1.7 and 2.6 times the measured."}, "notes": ["BoltzTraP2 interpolated the bands from 578 irreducible k-points. The sums over the Fermi surface are at 300 K, without spin–orbit coupling. The plasma frequency is Drude's, unscreened. All electrons are taken to have one mean free path λ, which isn't calculated. Correlations that make electrons heavier are left out."], "caution": "The crystal's structure or ground state is in some doubt; see the notes after the results.", "structure": {"cell": {"a": 4.086, "b": 5.825, "c": 12.251}, "sites": [["Y", "2a", 0, 0, 0], ["Y", "4i", 0, 0, 0.3231], ["Sn", "2d", 0.5, 0, 0.5], ["S", "4j", 0.5, 0, 0.1647]], "relaxed_in": "r²SCAN", "starting_structure": "a guess, made by putting other elements into another crystal's structure, and relaxing or resizing it with learned potentials"}, "values": {"plasma_frequency_eV": 3.74, "rms_fermi_velocity_1e5_m_per_s": 6.45, "resistivity_times_mean_free_path_1e-16_ohm_m2": 23.4, "lowest_plasma_frequency_eV": 3.37, "highest_plasma_frequency_eV": 4.06, "resistivity_times_mean_free_path_along_best_axis_1e-16_ohm_m2": 21.9, "resistivity_times_mean_free_path_along_worst_axis_1e-16_ohm_m2": 27.0}, "ground_state": {"method": "r²SCAN", "program": "dft", "energy_above_hull_meV_per_atom": 55, "magnetic_order": "none"}, "notes_on_the_results": {"notes": ["The plasma frequency is 4.06 eV along b, 3.77 along a and 3.37 along c, with a root mean square of 3.74. On their own k-mesh, these sums have 0.31 states per eV and atom at the Fermi level.", "The resistivity times λ is 21.9 × 10⁻¹⁶ Ω m² along b, 21.9 along a and 27.0 along c, with a harmonic mean of 23.4.", "The remaining notes are on the crystal's structure and ground state.", "Learned potentials relaxed some other structures of this formula and put them higher, and DFT didn't calculate them, so one may still be lower."]}, "run_times": {"this_property": ["r²SCAN single point with band energies (6 atoms, 320 k-points, bands at 93 k-points): 12 s on 4 vCPUs (AMD EPYC).", "r²SCAN single point with band energies, 4 runs (6 atoms, 320 k-points): from 7 s (bands at 249 k-points) to 10 s (bands at 578 k-points) on 16 vCPUs (AMD EPYC), summing to 33 s.", "BoltzTraP2, band interpolation and Boltzmann transport, 3 runs (6 atoms, 4 bands): from 4 s (93 irreducible k-points) to 7 s (578 irreducible k-points) on 4 vCPUs (AMD EPYC), summing to 16 s.", "Together these used 11 vCPU-minutes."]}}